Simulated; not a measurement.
{"series": "Guests on As's site in GaAlAs2 (P-4m2)", "what_changes": "the guest", "about": "These values are gathered from the members' own records, and the series may have further members that aren't given here. A pair of members is compared in the methods that have both. The methods disagree on it if two put it in opposite orders, each by more than any stated margin, and it's otherwise too close to tell if one is within that margin. Signs are counted likewise. A percentage is null where the mean size is within the margin. Agreement between methods doesn't show that they're right.", "quantities": [{"quantity": "the donor level, at which it stops being positive, in eV below the conduction-band bottom", "methods_and_checks": ["Each member is one guest atom in a supercell at one k-point, corrected for the cell's size, and usually by a larger cell in r²SCAN, which in narrow gaps has four. With VASP its structures were searched for in PBEsol and relaxed in r²SCAN, with rVV10 where that is named. The hybrids HSE06 and DD-RSH-CAM, in our DFT code, start mainly from those and from each other's, and r²SCAN's levels are set against HSE06's band edges, so the three aren't independent. Spin–orbit coupling is left out. Where an element has several sites, members may be on different ones. A value that isn't settled is left out, and the members' own records have further doubts. On 104 measured levels r²SCAN was 14% of the gap off on average, which passed our mark. It missed on 3d metals on a site and in Ge. On 105 measured levels HSE06 was 13% of the gap off on average, which passed our mark. It missed on 3d metals on a site, on interstitials and in Ge. On 98 measured levels DD-RSH-CAM was 16% of the gap off on average, which passed our mark. It missed on 3d metals on a site, on interstitials, in Ge, on single acceptors, on interstitial hydrogen and on 3d metals. The tests of the method as it's run here weren't blind: the calculation, and our rules for which values count, were refined after results on those cases had been seen, though nothing was fitted to them. In earlier blind tests against measurement, all three passed our mark on hydrogen and missed it on single donors, and r²SCAN passed it on 3d metals and missed it on single acceptors. A level in the gap is never negative, so the tally of signs says nothing here."], "members": [{"member": "H", "note": "It is (+2/0) in each method.", "r²SCAN": 1.18, "HSE06": 1.13, "DD-RSH-CAM": 1.31}, {"member": "B", "note": "None is counted, though there may be one, in each method."}, {"member": "C", "note": "None was found in each method."}, {"member": "N", "note": "None was found in r²SCAN and HSE06. It isn't settled in DD-RSH-CAM."}, {"member": "O", "note": "It is (+1/−1) in each method.", "r²SCAN": 0.77, "HSE06": 0.72, "DD-RSH-CAM": 0.9}, {"member": "F", "note": "It is (+2/0) in each method.", "r²SCAN": 1.18, "HSE06": 1.12, "DD-RSH-CAM": 1.32}, {"member": "Si", "note": "None was found in each method."}, {"member": "P", "note": "None was found in each method."}, {"member": "S", "note": "A hydrogen-like model gives it in r²SCAN. A spread carrier makes it less sure in HSE06 and DD-RSH-CAM.", "r²SCAN": 0.02, "HSE06": 0.05, "DD-RSH-CAM": 0.19}, {"member": "Cl", "note": "It is (+2/0) in each method.", "r²SCAN": 0.61, "HSE06": 0.58, "DD-RSH-CAM": 0.75}, {"member": "Ge", "note": "None was found in r²SCAN and HSE06. None is counted, though there may be one, in DD-RSH-CAM."}, {"member": "Se", "note": "A hydrogen-like model gives it in each method.", "r²SCAN": 0.02, "HSE06": 0.02, "DD-RSH-CAM": 0.02}, {"member": "Br", "note": "It is (+2/0) in HSE06.", "r²SCAN": 0.44, "HSE06": 0.39, "DD-RSH-CAM": 0.5}, {"member": "Sn", "note": "None is counted, though there may be one, in each method."}, {"member": "Sb", "note": "None was found in each method."}, {"member": "Te", "note": "A hydrogen-like model gives it in each method.", "r²SCAN": 0.02, "HSE06": 0.02, "DD-RSH-CAM": 0.02}, {"member": "I", "note": "It is (+2/0) in each method.", "r²SCAN": 0.45, "HSE06": 0.39, "DD-RSH-CAM": 0.5}, {"member": "Bi", "note": "None was found in r²SCAN and HSE06. None is counted, though there may be one, in DD-RSH-CAM."}], "agreement": {"margin": 0.05, "all methods": {"on_each_member's_sign": {"agree": 6, "disagree": 0, "too_close_to_tell": 3}, "on_each_pair's_order": {"agree": 31, "disagree": 0, "too_close_to_tell": 5}}, "HSE06 against r²SCAN": {"on_each_member's_sign": {"agree": 6, "disagree": 0, "too_close_to_tell": 3}, "on_each_pair's_order": {"agree": 31, "disagree": 0, "too_close_to_tell": 5}, "mean_difference": -0.03, "mean_absolute_difference_as_percent_of_the_mean_size": 7.0, "mean_absolute_difference_in_changes_between_members_as_percent_of_their_mean_size": 6.7}, "DD-RSH-CAM against r²SCAN": {"on_each_member's_sign": {"agree": 6, "disagree": 0, "too_close_to_tell": 3}, "on_each_pair's_order": {"agree": 31, "disagree": 0, "too_close_to_tell": 5}, "mean_difference": 0.0911, "mean_absolute_difference_as_percent_of_the_mean_size": 17.5, "mean_absolute_difference_in_changes_between_members_as_percent_of_their_mean_size": 13.8}}}, {"quantity": "the acceptor level, at which it turns negative, in eV above the valence-band top", "methods_and_checks": ["Each member is one guest atom in a supercell at one k-point, corrected for the cell's size, and usually by a larger cell in r²SCAN, which in narrow gaps has four. With VASP its structures were searched for in PBEsol and relaxed in r²SCAN, with rVV10 where that is named. The hybrids HSE06 and DD-RSH-CAM, in our DFT code, start mainly from those and from each other's, and r²SCAN's levels are set against HSE06's band edges, so the three aren't independent. Spin–orbit coupling is left out. Where an element has several sites, members may be on different ones. A value that isn't settled is left out, and the members' own records have further doubts. On 104 measured levels r²SCAN was 14% of the gap off on average, which passed our mark. It missed on 3d metals on a site and in Ge. On 105 measured levels HSE06 was 13% of the gap off on average, which passed our mark. It missed on 3d metals on a site, on interstitials and in Ge. On 98 measured levels DD-RSH-CAM was 16% of the gap off on average, which passed our mark. It missed on 3d metals on a site, on interstitials, in Ge, on single acceptors, on interstitial hydrogen and on 3d metals. The tests of the method as it's run here weren't blind: the calculation, and our rules for which values count, were refined after results on those cases had been seen, though nothing was fitted to them. In earlier blind tests against measurement, all three passed our mark on hydrogen and missed it on single donors, and r²SCAN passed it on 3d metals and missed it on single acceptors. A level in the gap is never negative, so the tally of signs says nothing here."], "members": [{"member": "H", "note": "It is (0/−2) in each method.", "r²SCAN": 1.32, "HSE06": 1.35, "DD-RSH-CAM": 1.44}, {"member": "B", "note": "A spread carrier makes it less sure in HSE06 and DD-RSH-CAM. It isn't settled in r²SCAN.", "HSE06": 0.27, "DD-RSH-CAM": 0.37}, {"member": "C", "note": "A hydrogen-like model gives it in each method.", "r²SCAN": 0.04, "HSE06": 0.04, "DD-RSH-CAM": 0.04}, {"member": "N", "note": "None was found in r²SCAN and HSE06. It isn't settled in DD-RSH-CAM."}, {"member": "O", "note": "It is (+1/−1) in each method.", "r²SCAN": 1.08, "HSE06": 1.12, "DD-RSH-CAM": 1.11}, {"member": "F", "note": "It is (0/−2) in each method.", "r²SCAN": 1.48, "HSE06": 1.52, "DD-RSH-CAM": 1.6}, {"member": "Si", "note": "It is probably shallower than is given in r²SCAN. A spread carrier makes it less sure in HSE06 and DD-RSH-CAM.", "r²SCAN": 0.1, "HSE06": 0.2, "DD-RSH-CAM": 0.29}, {"member": "P", "note": "None was found in each method."}, {"member": "S", "note": "None was found in each method."}, {"member": "Cl", "note": "None is counted, though there may be one, in HSE06. It isn't settled in DD-RSH-CAM.", "r²SCAN": 1.83}, {"member": "Ge", "note": "It is probably shallower than is given in r²SCAN. A spread carrier makes it less sure in HSE06 and DD-RSH-CAM.", "r²SCAN": 0.15, "HSE06": 0.26, "DD-RSH-CAM": 0.36}, {"member": "Se", "note": "None was found in each method."}, {"member": "Br", "note": "It is (0/−2) in DD-RSH-CAM. None was found in r²SCAN. None is counted, though there may be one, in HSE06.", "DD-RSH-CAM": 1.99}, {"member": "Sn", "note": "It rests on a trapped carrier's orbital in r²SCAN.", "r²SCAN": 0.58, "HSE06": 0.51, "DD-RSH-CAM": 0.61}, {"member": "Sb", "note": "None was found in each method."}, {"member": "Te", "note": "None was found in each method."}, {"member": "I", "note": "None is counted, though there may be one, in each method."}, {"member": "Bi", "note": "None was found in r²SCAN and HSE06. None is counted, though there may be one, in DD-RSH-CAM."}], "agreement": {"margin": 0.05, "all methods": {"on_each_member's_sign": {"agree": 7, "disagree": 0, "too_close_to_tell": 1}, "on_each_pair's_order": {"agree": 26, "disagree": 0, "too_close_to_tell": 2}}, "r²SCAN against DD-RSH-CAM": {"on_each_member's_sign": {"agree": 6, "disagree": 0, "too_close_to_tell": 1}, "on_each_pair's_order": {"agree": 20, "disagree": 0, "too_close_to_tell": 1}, "mean_difference": -0.1, "mean_absolute_difference_as_percent_of_the_mean_size": 12.8, "mean_absolute_difference_in_changes_between_members_as_percent_of_their_mean_size": 13.5}, "HSE06 against DD-RSH-CAM": {"on_each_member's_sign": {"agree": 7, "disagree": 0, "too_close_to_tell": 1}, "on_each_pair's_order": {"agree": 27, "disagree": 0, "too_close_to_tell": 1}, "mean_difference": -0.0687, "mean_absolute_difference_as_percent_of_the_mean_size": 9.8, "mean_absolute_difference_in_changes_between_members_as_percent_of_their_mean_size": 6.9}}}, {"quantity": "formation energy from the elements at 0 K, with the Fermi level in mid-gap, in eV", "methods_and_checks": ["The guest comes from its element at 0 K, and any atom that it replaces returns to its own, so no compound limits their chemical potentials. The Fermi level is in the middle of HSE06's gap, and each method has its own lowest charge there. The elements have r²SCAN's structures and magnetic orders in each method, but for weak moments and moves worth under 0.05 eV, and any change that r²SCAN found in a larger supercell is added in each. Unless it's noted otherwise, the r²SCAN and rev-vdW-DF2 values are VASP's, shifted by our DFT code's difference from it on single points in r²SCAN. The HSE06 value comes from the same code and supercells as its levels, with no dispersion forces. The rev-vdW-DF2 value comes from single points in VASP on r²SCAN's structures and spins, at each charge within 0.5 eV of the lowest in r²SCAN. HSE06's and rev-vdW-DF2's formation energies haven't been checked against measurements."], "members": [{"member": "H", "r²SCAN": 3.41, "HSE06": 3.41, "rev-vdW-DF2": 2.78}, {"member": "B", "r²SCAN": 2.73, "HSE06": 2.83, "rev-vdW-DF2": 2.25}, {"member": "C", "r²SCAN": 2.12, "HSE06": 2.23, "rev-vdW-DF2": 1.68}, {"member": "N", "r²SCAN": 0.7, "HSE06": 0.88, "rev-vdW-DF2": 0.18}, {"member": "O", "note": "The charge in mid-gap is +1 in r²SCAN, +1 in HSE06, −1 in rev-vdW-DF2.", "r²SCAN": -1.49, "HSE06": -1.33, "rev-vdW-DF2": -1.73}, {"member": "F", "r²SCAN": -1.47, "HSE06": -1.31, "rev-vdW-DF2": -1.86}, {"member": "Si", "r²SCAN": 1.55, "HSE06": 1.58, "rev-vdW-DF2": 1.32}, {"member": "P", "r²SCAN": -0.15, "HSE06": -0.15, "rev-vdW-DF2": -0.2}, {"member": "S", "r²SCAN": -0.35, "HSE06": -0.34, "rev-vdW-DF2": -0.46}, {"member": "Cl", "r²SCAN": 0.83, "HSE06": 0.94, "rev-vdW-DF2": 0.67}, {"member": "Ge", "r²SCAN": 1.36, "HSE06": 1.42, "rev-vdW-DF2": 1.19}, {"member": "Se", "r²SCAN": -0.2, "HSE06": -0.24, "rev-vdW-DF2": -0.18}, {"member": "Br", "r²SCAN": 1.33, "HSE06": 1.28, "rev-vdW-DF2": 1.27}, {"member": "Sn", "r²SCAN": 2.13, "HSE06": 2.16, "rev-vdW-DF2": 1.93}, {"member": "Sb", "r²SCAN": 0.82, "HSE06": 0.8, "rev-vdW-DF2": 0.89}, {"member": "Te", "r²SCAN": 0.5, "HSE06": 0.42, "rev-vdW-DF2": 0.58}, {"member": "I", "r²SCAN": 1.96, "HSE06": 1.87, "rev-vdW-DF2": 1.88}, {"member": "Bi", "r²SCAN": 1.52, "HSE06": 1.47, "rev-vdW-DF2": 1.52}], "agreement": {"margin": 0.1, "all methods": {"on_each_member's_sign": {"agree": 18, "disagree": 0}, "on_each_pair's_order": {"agree": 138, "disagree": 4, "too_close_to_tell": 11}}, "HSE06 against r²SCAN": {"on_each_member's_sign": {"agree": 18, "disagree": 0}, "on_each_pair's_order": {"agree": 143, "disagree": 0, "too_close_to_tell": 10}, "mean_difference": 0.0344, "mean_absolute_difference_as_percent_of_the_mean_size": 5.2, "mean_absolute_difference_in_changes_between_members_as_percent_of_their_mean_size": 6.5}, "rev-vdW-DF2 against r²SCAN": {"on_each_member's_sign": {"agree": 18, "disagree": 0}, "on_each_pair's_order": {"agree": 142, "disagree": 2, "too_close_to_tell": 9}, "mean_difference": -0.199, "mean_absolute_difference_as_percent_of_the_mean_size": 16.0, "mean_absolute_difference_in_changes_between_members_as_percent_of_their_mean_size": 15.9}}}, {"quantity": "its charge with the Fermi level in mid-gap", "methods_and_checks": ["Each member is one guest atom in a supercell at one k-point, corrected for the cell's size, and usually by a larger cell in r²SCAN, which in narrow gaps has four. With VASP its structures were searched for in PBEsol and relaxed in r²SCAN, with rVV10 where that is named. The hybrids HSE06 and DD-RSH-CAM, in our DFT code, start mainly from those and from each other's, and r²SCAN's levels are set against HSE06's band edges, so the three aren't independent. Spin–orbit coupling is left out. Where an element has several sites, members may be on different ones. A value that isn't settled is left out, and the members' own records have further doubts. On 104 measured levels r²SCAN was 14% of the gap off on average, which passed our mark. It missed on 3d metals on a site and in Ge. On 105 measured levels HSE06 was 13% of the gap off on average, which passed our mark. It missed on 3d metals on a site, on interstitials and in Ge. On 98 measured levels DD-RSH-CAM was 16% of the gap off on average, which passed our mark. It missed on 3d metals on a site, on interstitials, in Ge, on single acceptors, on interstitial hydrogen and on 3d metals. The tests of the method as it's run here weren't blind: the calculation, and our rules for which values count, were refined after results on those cases had been seen, though nothing was fitted to them. In earlier blind tests against measurement, all three passed our mark on hydrogen and missed it on single donors, and r²SCAN passed it on 3d metals and missed it on single acceptors. In the tallies, a charge of 0 or two equal charges count as too close to tell."], "members": [{"member": "H", "r²SCAN": 0.0, "HSE06": 0.0, "DD-RSH-CAM": 0.0}, {"member": "B", "r²SCAN": -2.0, "HSE06": -2.0, "DD-RSH-CAM": -2.0}, {"member": "C", "r²SCAN": -1.0, "HSE06": -1.0, "DD-RSH-CAM": -1.0}, {"member": "N", "r²SCAN": 0.0, "HSE06": 0.0}, {"member": "O", "r²SCAN": 1.0, "HSE06": 1.0, "DD-RSH-CAM": 1.0}, {"member": "F", "r²SCAN": 0.0, "HSE06": 0.0, "DD-RSH-CAM": 0.0}, {"member": "Si", "r²SCAN": -1.0, "HSE06": -1.0, "DD-RSH-CAM": -1.0}, {"member": "P", "r²SCAN": 0.0, "HSE06": 0.0, "DD-RSH-CAM": 0.0}, {"member": "S", "r²SCAN": 1.0, "HSE06": 1.0, "DD-RSH-CAM": 1.0}, {"member": "Cl", "r²SCAN": 2.0, "HSE06": 2.0}, {"member": "Ge", "r²SCAN": -1.0, "HSE06": -1.0, "DD-RSH-CAM": -1.0}, {"member": "Se", "r²SCAN": 1.0, "HSE06": 1.0, "DD-RSH-CAM": 1.0}, {"member": "Br", "r²SCAN": 2.0, "HSE06": 2.0, "DD-RSH-CAM": 2.0}, {"member": "Sn", "r²SCAN": -1.0, "HSE06": -1.0, "DD-RSH-CAM": -1.0}, {"member": "Sb", "r²SCAN": 0.0, "HSE06": 0.0, "DD-RSH-CAM": 0.0}, {"member": "Te", "r²SCAN": 1.0, "HSE06": 1.0, "DD-RSH-CAM": 1.0}, {"member": "I", "r²SCAN": 2.0, "HSE06": 2.0, "DD-RSH-CAM": 2.0}, {"member": "Bi", "r²SCAN": 0.0, "HSE06": 0.0, "DD-RSH-CAM": 0.0}], "agreement": {"all methods": {"on_each_member's_sign": {"agree": 12, "disagree": 0, "too_close_to_tell": 6}, "on_each_pair's_order": {"agree": 123, "disagree": 0, "too_close_to_tell": 30}}, "HSE06 against r²SCAN": {"on_each_member's_sign": {"agree": 12, "disagree": 0, "too_close_to_tell": 6}, "on_each_pair's_order": {"agree": 123, "disagree": 0, "too_close_to_tell": 30}, "mean_difference": 0.0, "mean_absolute_difference_as_percent_of_the_mean_size": 0.0, "mean_absolute_difference_in_changes_between_members_as_percent_of_their_mean_size": 0.0}, "DD-RSH-CAM against r²SCAN": {"on_each_member's_sign": {"agree": 11, "disagree": 0, "too_close_to_tell": 5}, "on_each_pair's_order": {"agree": 97, "disagree": 0, "too_close_to_tell": 23}, "mean_difference": 0.0, "mean_absolute_difference_as_percent_of_the_mean_size": 0.0, "mean_absolute_difference_in_changes_between_members_as_percent_of_their_mean_size": 0.0}}}, {"quantity": "the distance from the guest to its nearest atom at that charge, in Å", "methods_and_checks": ["It is VASP's, in the first supercell, after a search in PBEsol, and wasn't checked against measurement. Each functional relaxes from the last one's structure, and stops once it's predicted to gain under 8 meV more (16 in r²SCAN, after its first step), so distances may be a few hundredths of an Å off its own minimum, or still the last one's."], "members": [{"member": "H", "r²SCAN": 1.83}, {"member": "B", "r²SCAN": 2.08}, {"member": "C", "r²SCAN": 2.01}, {"member": "N", "r²SCAN": 1.97}, {"member": "O", "r²SCAN": 1.76}, {"member": "F", "r²SCAN": 1.87}, {"member": "Si", "r²SCAN": 2.38}, {"member": "P", "r²SCAN": 2.39}, {"member": "S", "r²SCAN": 2.4}, {"member": "Cl", "r²SCAN": 2.44}, {"member": "Ge", "r²SCAN": 2.4}, {"member": "Se", "r²SCAN": 2.51}, {"member": "Br", "r²SCAN": 2.64}, {"member": "Sn", "r²SCAN": 2.53}, {"member": "Sb", "r²SCAN": 2.59}, {"member": "Te", "r²SCAN": 2.67}, {"member": "I", "r²SCAN": 2.78}, {"member": "Bi", "r²SCAN": 2.64}]}]}